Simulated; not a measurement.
{"formula": "V10Ge7", "space_group": "P-31m", "property": "magnetic ground state among collinear orders", "method": {"name": "r²SCAN", "program": "dft", "known_error": "On metals of V to Ni other than oxides and halides in our tests, it told rightly whether a magnet has a net moment or is an antiferromagnet in 82 of 96, made strong magnets' net moments 14% too large on average, and gave moments to 13 of 22 that have no magnetic order. Its competing phases and elements may have used one too. Put on one zero, their energies agreed within 0.13 meV per atom in nine of ten, but about one magnetic run in fifty ended in another state."}, "notes": ["The moments are spins alone, and a site's is that within a sphere whose radius is about 0.4 of its atom's shortest bond.", "A label such as V1 counts that element's sites, in the structure's order.", "Moments that are too large can reverse the polarisation's sign, as they do in iron.", "In our tests r²SCAN made most magnetic metals' net moments too large, a few by over half. A weak moment can be several times too large, and even a large one may not be real."], "caution": "Some of these results are doubtful; see the notes after them.", "structure": {"cell": {"a": 7.399, "c": 5.048}, "sites": [["V", "2c", "1/3", "2/3", 0], ["V", "2d", "1/3", "2/3", 0.5], ["V", "6k", 0.2658, 0, 0.2707], ["Ge", "1a", 0, 0, 0], ["Ge", "6k", 0.3893, 0, 0.7539]], "relaxed_in": "r²SCAN", "starting_structure": "a guess, made by putting other elements into another crystal's structure, and relaxing or resizing it with learned potentials"}, "values": {"magnetic_order": "ferrimagnetic", "kind_of_order_is_decided_in_this_method": false, "net_moment_μB_per_formula_unit": 1.7, "magnetisation_T": 0.083, "site_moments_μB": {"V1": 0.85, "V2": -0.93, "V3": [0.89, -0.91], "Ge1": -0.03}, "spin_polarisation_at_fermi_level_percent": -3, "list_of_orders": [{"order": "spins opposed in all of the V1–V2 pairs at 2.52 Å, all of the V2–V3 pairs at 2.98 Å, none of the V3–V3 pairs at 3.03 Å and none of the V1–V3 pairs at 3.06 Å (0.6 to 0.9 μB on V)", "energy_meV_per_magnetic_atom": 0}, {"order": "the ground state's order (spins opposed in all of the V1–V2 pairs at 2.52 Å, 2/3 of the V2–V3 pairs at 2.98 Å, 2/3 of the V3–V3 pairs at 3.03 Å and 1/3 of the V1–V3 pairs at 3.06 Å)", "energy_meV_per_magnetic_atom": 1.8}, {"order": "spins opposed in all of the V3–V3 pairs at 3.03 Å and all of the V1–V3 pairs at 3.06 Å (0.7 μB on only 4/5 of the V)", "energy_meV_per_magnetic_atom": 4.1}]}, "ground_state": {"method": "r²SCAN", "program": "dft", "energy_above_hull_meV_per_atom": 27}, "notes_on_the_results": {"notes": ["By their coarse meshes of k-points, the list's energies can be several meV off.", "The polarisation is averaged over about 0.1 eV, and is negative since it favours the minority spin.", "The magnetic order is undecided, since the lowest states are too close to rank with confidence. One of them has a net moment of 0.6 μB per formula unit, and the values are for another. Spins are opposed in all of the V1–V2 pairs at 2.52 Å and in 2/3 of the V2–V3 pairs at 2.98 Å.", "This is the lowest state found from 72 collinear starts. The list's distances and energies, per V, are from rougher runs with fewer k-points, on the structure relaxed from parallel spins. With the two compared states relaxed and with the full k-points, this state lies 0.5 meV per V below the state that parallel spins led to. The order that is lowest in the list ends 0.5 meV per V above this one. Some spins of a parallel start turned over by themselves, so there is no relaxed parallel state to compare with. One of the rougher runs did end with its spins parallel on V3 with V1 opposed (0.2 to 0.8 μB on only 3/5 of the V), at +11.7 on the list's scale. The list leaves out further states, from +7.8 up.", "In its magnetic order, a distortion strains the crystal by up to 0.5% and shifts atoms by up to 0.01 Å, which is averaged out in the structure that is given."]}}